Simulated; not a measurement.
{"series": "added F, on bare TiN(100)", "what_changes": "the coverage", "about": "These values are gathered from the members' own records, and the series may have further members that aren't given here. A pair of members is compared in the methods that have both. The methods disagree on it if two put it in opposite orders, each by more than any stated margin, and it's otherwise too close to tell if one is within that margin. Signs are counted likewise. A percentage is null where the mean size is within the margin. Agreement between methods doesn't show that they're right.", "quantities": [{"quantity": "the mean energy of 1/2 F₂(g) → F(surface), in eV", "methods_and_checks": ["r²SCAN+rVV10, on the lowest structures that a search on learned potentials and DFT's relaxations found. A mean or a change counts from the starting surface. RPBE and rev-vdW-DF2 are single points on the r²SCAN+rVV10 structures and lattice, and of those only rev-vdW-DF2 has dispersion. The cell keeps the untreated lattice, so a modified layer can be strained. Energies have no zero-point, thermal or spin–orbit terms, and none is a barrier. These values haven't been checked against measurements."], "members": [{"member": "1.4 per nm², or 1/8 for each (1×1) cell of the unreconstructed face", "note": "The added atoms lie on the surface, and break none of its back bonds.", "r²SCAN+rVV10": -4.66, "RPBE": -4.14, "rev-vdW-DF2": -4.33}, {"member": "2.8 per nm², or 1/4 for each (1×1) cell of the unreconstructed face", "note": "The added atoms lie on the surface, and break none of its back bonds.", "r²SCAN+rVV10": -4.62, "RPBE": -4.09, "rev-vdW-DF2": -4.28}, {"member": "5.6 per nm², or 1/2 for each (1×1) cell of the unreconstructed face", "note": "The added atoms lie on the surface, and break none of its back bonds.", "r²SCAN+rVV10": -4.54, "RPBE": -4.0, "rev-vdW-DF2": -4.21}, {"member": "8.4 per nm², or 3/4 for each (1×1) cell of the unreconstructed face", "note": "The added atoms lie on the surface, and break none of its back bonds.", "r²SCAN+rVV10": -4.39, "RPBE": -3.83, "rev-vdW-DF2": -4.06}, {"member": "11.2 per nm², or 1 for each (1×1) cell of the unreconstructed face", "note": "The added atoms lie on the surface, and break none of its back bonds. Its own record lists a doubt.", "r²SCAN+rVV10": -4.32, "RPBE": -3.74, "rev-vdW-DF2": -3.99}, {"member": "16.8 per nm², or 3/2 for each (1×1) cell of the unreconstructed face", "note": "Back bonds broken in the cell: 16. Added atoms that lie beneath a neighbour: 8. Atoms other than H, N, O, S and halogens that lie over 1.2 Å from the starting places that they best match: 8 Ti (up to 4.2 Å; 8 lifted by over 1.5 Å, and at most 4.2). With so many moved, another matching of the atoms could give far fewer broken and new bonds. The added atoms have parted a group of 32 of its own atoms from the rest, so which atom came from where is unsure. Its own record lists a doubt.", "r²SCAN+rVV10": -4.02, "RPBE": -3.58, "rev-vdW-DF2": -3.68}, {"member": "22.4 per nm², or 2 for each (1×1) cell of the unreconstructed face", "note": "Back bonds broken in the cell: 16. Added atoms that lie beneath a neighbour: 8. Atoms other than H, N, O, S and halogens that lie over 1.2 Å from the starting places that they best match: 8 Ti (up to 4.2 Å; 8 lifted by over 1.5 Å, and at most 4.2). With so many moved, another matching of the atoms could give far fewer broken and new bonds. The added atoms have parted a group of 32 of its own atoms from the rest, so which atom came from where is unsure. Its own record lists a doubt.", "r²SCAN+rVV10": -4.01, "RPBE": -3.53, "rev-vdW-DF2": -3.68}], "agreement": {"margin": 0.03, "all methods": {"on_each_member's_sign": {"agree": 7, "disagree": 0}, "on_each_pair's_order": {"agree": 20, "disagree": 0, "too_close_to_tell": 1}}, "RPBE against r²SCAN+rVV10": {"on_each_member's_sign": {"agree": 7, "disagree": 0}, "on_each_pair's_order": {"agree": 20, "disagree": 0, "too_close_to_tell": 1}, "mean_difference": 0.521, "mean_absolute_difference_as_percent_of_the_mean_size": 11.9, "mean_absolute_difference_in_changes_between_members_as_percent_of_their_mean_size": 17.8}, "rev-vdW-DF2 against r²SCAN+rVV10": {"on_each_member's_sign": {"agree": 7, "disagree": 0}, "on_each_pair's_order": {"agree": 20, "disagree": 0, "too_close_to_tell": 1}, "mean_difference": 0.333, "mean_absolute_difference_as_percent_of_the_mean_size": 7.6, "mean_absolute_difference_in_changes_between_members_as_percent_of_their_mean_size": 1.5}}}, {"quantity": "the change of the work function, in eV", "methods_and_checks": [{"for": ["1.4 per nm², or 1/8 for each (1×1) cell of the unreconstructed face", "2.8 per nm², or 1/4 for each (1×1) cell of the unreconstructed face", "5.6 per nm², or 1/2 for each (1×1) cell of the unreconstructed face", "8.4 per nm², or 3/4 for each (1×1) cell of the unreconstructed face", "11.2 per nm², or 1 for each (1×1) cell of the unreconstructed face"], "about": "r²SCAN+rVV10, on the lowest structures that a search on learned potentials and DFT's relaxations found. A mean or a change counts from the starting surface. RPBE and rev-vdW-DF2 are single points on the r²SCAN+rVV10 structures and lattice, and of those only rev-vdW-DF2 has dispersion. The cell keeps the untreated lattice, so a modified layer can be strained. Energies have no zero-point, thermal or spin–orbit terms, and none is a barrier. These values haven't been checked against measurements."}, {"for": ["16.8 per nm², or 3/2 for each (1×1) cell of the unreconstructed face", "22.4 per nm², or 2 for each (1×1) cell of the unreconstructed face"], "about": "r²SCAN+rVV10, on the lowest structures that a search on learned potentials and DFT's relaxations found. A mean or a change counts from the starting surface. RPBE and rev-vdW-DF2 are single points on the r²SCAN+rVV10 structures and lattice, and of those only rev-vdW-DF2 has dispersion. The cell keeps the untreated lattice, so a modified layer can be strained. Energies have no zero-point, thermal or spin–orbit terms, and none is a barrier. These values haven't been checked against measurements. A rebuilt layer's shift of levels depends on the structure that its search ended in, which all the methods share. In 76 such layers a second search moved it by a mean 22% (0.24 eV) in r²SCAN+rVV10, and by up to 2 eV, with a change of sign. It moved 78 plain overlayers' shifts by a mean 4%, and seven of those by 0.05 to 0.5 eV."}], "members": [{"member": "1.4 per nm², or 1/8 for each (1×1) cell of the unreconstructed face", "r²SCAN+rVV10": 0.88, "RPBE": 0.87, "rev-vdW-DF2": 0.81}, {"member": "2.8 per nm², or 1/4 for each (1×1) cell of the unreconstructed face", "r²SCAN+rVV10": 1.66, "RPBE": 1.63, "rev-vdW-DF2": 1.53}, {"member": "5.6 per nm², or 1/2 for each (1×1) cell of the unreconstructed face", "r²SCAN+rVV10": 2.97, "RPBE": 2.9, "rev-vdW-DF2": 2.75}, {"member": "8.4 per nm², or 3/4 for each (1×1) cell of the unreconstructed face", "r²SCAN+rVV10": 3.81, "RPBE": 3.69, "rev-vdW-DF2": 3.51}, {"member": "11.2 per nm², or 1 for each (1×1) cell of the unreconstructed face", "note": "Its own record lists a doubt.", "r²SCAN+rVV10": 4.49, "RPBE": 4.32, "rev-vdW-DF2": 4.14}, {"member": "16.8 per nm², or 3/2 for each (1×1) cell of the unreconstructed face", "note": "Its own record lists a doubt.", "r²SCAN+rVV10": 2.96, "RPBE": 2.91, "rev-vdW-DF2": 2.76}, {"member": "22.4 per nm², or 2 for each (1×1) cell of the unreconstructed face", "note": "Its own record lists a doubt.", "r²SCAN+rVV10": 4.82, "RPBE": 4.64, "rev-vdW-DF2": 4.44}], "agreement": {"margin": 0.03, "all methods": {"on_each_member's_sign": {"agree": 7, "disagree": 0}, "on_each_pair's_order": {"agree": 20, "disagree": 0, "too_close_to_tell": 1}}, "RPBE against r²SCAN+rVV10": {"on_each_member's_sign": {"agree": 7, "disagree": 0}, "on_each_pair's_order": {"agree": 20, "disagree": 0, "too_close_to_tell": 1}, "mean_difference": -0.09, "mean_absolute_difference_as_percent_of_the_mean_size": 2.9, "mean_absolute_difference_in_changes_between_members_as_percent_of_their_mean_size": 4.7}, "rev-vdW-DF2 against r²SCAN+rVV10": {"on_each_member's_sign": {"agree": 7, "disagree": 0}, "on_each_pair's_order": {"agree": 20, "disagree": 0, "too_close_to_tell": 1}, "mean_difference": -0.236, "mean_absolute_difference_as_percent_of_the_mean_size": 7.6, "mean_absolute_difference_in_changes_between_members_as_percent_of_their_mean_size": 8.0}}}, {"quantity": "the energy to take off TiF(g), in eV", "methods_and_checks": ["r²SCAN+rVV10. Each value is one local removal from the lowest structure that a search found, with ligands from within 5 Å. What stays behind was only relaxed, so a value is an upper bound, and can jump by several eV between members with the atom that was within reach and how well its hole heals. All the methods share those structures, so their agreement doesn't make such a jump a trend in etching. None has been checked against a measurement. RPBE and rev-vdW-DF2 are single points on the r²SCAN+rVV10 structures and lattice, and of those only rev-vdW-DF2 has dispersion. The cell keeps the untreated lattice, so a modified layer can be strained. Energies have no zero-point, thermal or spin–orbit terms, and none is a barrier."], "members": [{"member": "1.4 per nm², or 1/8 for each (1×1) cell of the unreconstructed face", "note": "Bonds cut: 5 Ti–N. It had 1 of its 1 ligand already.", "r²SCAN+rVV10": 7.77, "RPBE": 6.9, "rev-vdW-DF2": 8.04}, {"member": "2.8 per nm², or 1/4 for each (1×1) cell of the unreconstructed face", "note": "Bonds cut: 5 Ti–N. It had 1 of its 1 ligand already.", "r²SCAN+rVV10": 7.67, "RPBE": 6.73, "rev-vdW-DF2": 7.94}, {"member": "5.6 per nm², or 1/2 for each (1×1) cell of the unreconstructed face", "note": "Bonds cut: 5 Ti–N. It had 1 of its 1 ligand already.", "r²SCAN+rVV10": 7.62, "RPBE": 6.6, "rev-vdW-DF2": 7.88}, {"member": "8.4 per nm², or 3/4 for each (1×1) cell of the unreconstructed face", "note": "Bonds cut: 5 Ti–N. It had 1 of its 1 ligand already.", "r²SCAN+rVV10": 7.48, "RPBE": 6.31, "rev-vdW-DF2": 7.71}, {"member": "11.2 per nm², or 1 for each (1×1) cell of the unreconstructed face", "note": "Bonds cut: 5 Ti–N. It had 1 of its 1 ligand already. Its own record lists a doubt.", "r²SCAN+rVV10": 7.53, "RPBE": 6.26, "rev-vdW-DF2": 7.75}, {"member": "16.8 per nm², or 3/2 for each (1×1) cell of the unreconstructed face", "note": "Bonds cut: 5 Ti–N. It had 1 of its 1 ligand already. Its own record lists a doubt.", "r²SCAN+rVV10": 7.53, "RPBE": 6.59, "rev-vdW-DF2": 7.76}, {"member": "22.4 per nm², or 2 for each (1×1) cell of the unreconstructed face", "note": "Bonds cut: 5 Ti–N. It had 1 of its 1 ligand already. Its own record lists a doubt.", "r²SCAN+rVV10": 8.35, "RPBE": 7.14, "rev-vdW-DF2": 8.5}], "agreement": {"margin": 0.03, "all methods": {"on_each_member's_sign": {"agree": 7, "disagree": 0}, "on_each_pair's_order": {"agree": 18, "disagree": 1, "too_close_to_tell": 2}}, "RPBE against r²SCAN+rVV10": {"on_each_member's_sign": {"agree": 7, "disagree": 0}, "on_each_pair's_order": {"agree": 18, "disagree": 1, "too_close_to_tell": 2}, "mean_difference": -1.06, "mean_absolute_difference_as_percent_of_the_mean_size": 13.8, "mean_absolute_difference_in_changes_between_members_as_percent_of_their_mean_size": 61.0}, "rev-vdW-DF2 against r²SCAN+rVV10": {"on_each_member's_sign": {"agree": 7, "disagree": 0}, "on_each_pair's_order": {"agree": 20, "disagree": 0, "too_close_to_tell": 1}, "mean_difference": 0.233, "mean_absolute_difference_as_percent_of_the_mean_size": 3.0, "mean_absolute_difference_in_changes_between_members_as_percent_of_their_mean_size": 15.2}}}, {"quantity": "the energy to take off TiF₄(g), in eV", "methods_and_checks": ["r²SCAN+rVV10. Each value is one local removal from the lowest structure that a search found, with ligands from within 5 Å. What stays behind was only relaxed, so a value is an upper bound, and can jump by several eV between members with the atom that was within reach and how well its hole heals. All the methods share those structures, so their agreement doesn't make such a jump a trend in etching. None has been checked against a measurement. RPBE and rev-vdW-DF2 are single points on the r²SCAN+rVV10 structures and lattice, and of those only rev-vdW-DF2 has dispersion. The cell keeps the untreated lattice, so a modified layer can be strained. Energies have no zero-point, thermal or spin–orbit terms, and none is a barrier."], "members": [{"member": "5.6 per nm², or 1/2 for each (1×1) cell of the unreconstructed face", "note": "Bonds cut: 5 Ti–N and 4 Ti–F. It had none of its 4 ligands, and took 4 from other atoms.", "r²SCAN+rVV10": 4.6, "RPBE": 2.82, "rev-vdW-DF2": 4.04}, {"member": "8.4 per nm², or 3/4 for each (1×1) cell of the unreconstructed face", "note": "Bonds cut: 3 Ti–F and 5 Ti–N. It had 1 of its 4 ligands, and took 3 from other atoms.", "r²SCAN+rVV10": 3.74, "RPBE": 1.7, "rev-vdW-DF2": 3.19}, {"member": "11.2 per nm², or 1 for each (1×1) cell of the unreconstructed face", "note": "Bonds cut: 5 Ti–N and 3 Ti–F. It had 1 of its 4 ligands, and took 3 from other atoms. Its own record lists a doubt.", "r²SCAN+rVV10": 3.26, "RPBE": 0.99, "rev-vdW-DF2": 2.7}, {"member": "16.8 per nm², or 3/2 for each (1×1) cell of the unreconstructed face", "note": "Bonds cut: 4 Ti–F and 5 Ti–N. It had 1 of its 4 ligands, and took 3 from other atoms. Its own record lists a doubt.", "r²SCAN+rVV10": 5.21, "RPBE": 2.73, "rev-vdW-DF2": 4.48}, {"member": "22.4 per nm², or 2 for each (1×1) cell of the unreconstructed face", "note": "Bonds cut: 3 Ti–F and 5 Ti–N. It had 1 of its 4 ligands, and took 3 from other atoms. Its own record lists a doubt.", "r²SCAN+rVV10": 3.12, "RPBE": 0.93, "rev-vdW-DF2": 2.58}], "agreement": {"margin": 0.03, "all methods": {"on_each_member's_sign": {"agree": 5, "disagree": 0}, "on_each_pair's_order": {"agree": 9, "disagree": 1}}, "RPBE against r²SCAN+rVV10": {"on_each_member's_sign": {"agree": 5, "disagree": 0}, "on_each_pair's_order": {"agree": 9, "disagree": 1}, "mean_difference": -2.15, "mean_absolute_difference_as_percent_of_the_mean_size": 54.0, "mean_absolute_difference_in_changes_between_members_as_percent_of_their_mean_size": 29.5}, "rev-vdW-DF2 against r²SCAN+rVV10": {"on_each_member's_sign": {"agree": 5, "disagree": 0}, "on_each_pair's_order": {"agree": 10, "disagree": 0}, "mean_difference": -0.588, "mean_absolute_difference_as_percent_of_the_mean_size": 14.8, "mean_absolute_difference_in_changes_between_members_as_percent_of_their_mean_size": 7.1}}}, {"quantity": "the energy to take off NF₃(g), in eV", "methods_and_checks": ["r²SCAN+rVV10. Each value is one local removal from the lowest structure that a search found, with ligands from within 5 Å. What stays behind was only relaxed, so a value is an upper bound, and can jump by several eV between members with the atom that was within reach and how well its hole heals. All the methods share those structures, so their agreement doesn't make such a jump a trend in etching. None has been checked against a measurement. RPBE and rev-vdW-DF2 are single points on the r²SCAN+rVV10 structures and lattice, and of those only rev-vdW-DF2 has dispersion. The cell keeps the untreated lattice, so a modified layer can be strained. Energies have no zero-point, thermal or spin–orbit terms, and none is a barrier."], "members": [{"member": "8.4 per nm², or 3/4 for each (1×1) cell of the unreconstructed face", "note": "Bonds cut: 3 Ti–F and 5 Ti–N. It had none of its 3 ligands, and took 3 from other atoms. With the rest in its lowest known form it would be 13.28 eV in r²SCAN+rVV10.", "r²SCAN+rVV10": 13.77, "RPBE": 11.48, "rev-vdW-DF2": 12.54}, {"member": "11.2 per nm², or 1 for each (1×1) cell of the unreconstructed face", "note": "Bonds cut: 5 Ti–N and 3 Ti–F. It had none of its 3 ligands, and took 3 from other atoms. Its own record lists a doubt.", "r²SCAN+rVV10": 13.39, "RPBE": 11.26, "rev-vdW-DF2": 12.2}, {"member": "16.8 per nm², or 3/2 for each (1×1) cell of the unreconstructed face", "note": "Bonds cut: 5 Ti–N and 4 Ti–F. It had none of its 3 ligands, and took 3 from other atoms. Its own record lists a doubt.", "r²SCAN+rVV10": 15.9, "RPBE": 12.97, "rev-vdW-DF2": 14.55}, {"member": "22.4 per nm², or 2 for each (1×1) cell of the unreconstructed face", "note": "Bonds cut: 3 Ti–F and 5 Ti–N. It had none of its 3 ligands, and took 3 from other atoms. Its own record lists a doubt.", "r²SCAN+rVV10": 12.86, "RPBE": 10.64, "rev-vdW-DF2": 11.74}], "agreement": {"margin": 0.03, "all methods": {"on_each_member's_sign": {"agree": 4, "disagree": 0}, "on_each_pair's_order": {"agree": 6, "disagree": 0}}, "RPBE against r²SCAN+rVV10": {"on_each_member's_sign": {"agree": 4, "disagree": 0}, "on_each_pair's_order": {"agree": 6, "disagree": 0}, "mean_difference": -2.39, "mean_absolute_difference_as_percent_of_the_mean_size": 17.1, "mean_absolute_difference_in_changes_between_members_as_percent_of_their_mean_size": 26.0}, "rev-vdW-DF2 against r²SCAN+rVV10": {"on_each_member's_sign": {"agree": 4, "disagree": 0}, "on_each_pair's_order": {"agree": 6, "disagree": 0}, "mean_difference": -1.22, "mean_absolute_difference_as_percent_of_the_mean_size": 8.7, "mean_absolute_difference_in_changes_between_members_as_percent_of_their_mean_size": 7.7}}}]}